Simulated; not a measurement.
{"property": "local vibrational modes of a defect", "host": "rhombohedral LaAlO₃", "formula": "LaAlO3", "defect": "Si on a site of Al paired with a vacancy of La", "symbol": "Si_Al–v_La", "charge": "-2", "space_group_of_the_host": "R-3c", "series": ["Local modes of Si on a site of Al paired with another defect, in rhombohedral LaAlO₃", "Local modes of Si_Al–v_La in rhombohedral LaAlO₃, by charge", "Local modes of Si_Al–v_La(-2) across hosts"], "method": "Every value is calculated by DFT, and not measured, in the plane-wave PAW program VASP 6.6.1, and is in the meta-GGA r²SCAN unless it's under another method's name. The cell has 80 sites, on the lattice of r²SCAN in our DFT code, with one mean-value k-point, a cutoff of 500 eV and the PAW files Al, La_GW, O_GW_new and Si. Its charge has a uniform background, and its forces no correction for that. Each run began with a rough one in PBEsol, from neutral atoms, whose mismatch in charge can set off a BRMIX warning there. The form and spin that it starts from were the lowest at this charge in HSE06, in a search of many sites, shapes and spins in our DFT code, on an earlier build, in which this charge is stable for some Fermi levels. That leaves out states whose carrier spreads into the host's bands. Such a search misses a lower form in about 4% of cases. r²SCAN relaxed that start, and moved the light atom (Si#1) by ±0.02 Å along three axes. The other force constants began as the perfect supercell's in r²SCAN, with guessed springs for new bonds. Those that a local mode needs were then calculated, by further moves along it, until at least 95% of it lay along calculated moves. That analysis is by our own code. To compare methods, the screened hybrid HSE06 and the GGAs PBEsol and RPBE were each set to relax the defect in that cell, and to move one light atom there along its stiffest axis. All keep that one lattice. Each method's own would change its values. There is no dispersion term, spin–orbit coupling, temperature or zero-point expansion of the lattice.", "lab_check": "For modes of heavier atoms, r²SCAN passed a check against 45 measured lines in semiconductors, with none in an oxide. It found no mode for one. Its harmonic values of the rest were 2.0% off on average and 9% at worst, and its changes between defects in one host were 8% off, with the right sign in 269 of the 270 that were over 3%. HSE06 was about 2% off, and PBEsol and RPBE 3 to 4% too low. Over both H and heavier atoms, 45 isotope shifts were 4.6% off. Most of the measured lines were read in abstracts, reviews and tables, and no mode in a gap of the host's bands was among them.", "known_error": "In 95 defects in oxides, nitrides and other crystals with wide gaps, a cell of about twice this size changed local modes by 0.5% on average and 2.6% at most, but for one that relaxed otherwise. A 2×2×2 k-mesh changed those of about 120 defects by 0.2% on average and 3% at most. Harder PAW files at 950 eV changed 115 defects' modes by 0.5% on average and 7% at most. Moving every atom changed three defects' by at most 0.2%. A mode near a band's edge can count as local in one cell and not in another, and one can be missed if it's weakly localised, above all in a gap, or if it lies mostly on a displaced neighbour. Under 1,000 cm⁻¹ HSE06's values, which come from its forces, are now and then rough. ", "definitions": "A local mode here lies outside the perfect crystal's phonon bands (over 1% above their top, or in a gap and 2.5% clear of them), and has at least 30% of its kinetic energy on the light atoms and their neighbours. The defect's other atoms may have modes of their own, which are given apart, and only where they were calculated and lie over 2% above the bands. The point group is that of the atoms within about 3 Å of the defect, to 0.05 Å. Modes that it makes degenerate are given as one, at their mean, since the cell's shape and its k-points can split them, and can lower the point group too. Wavenumbers are harmonic unless they're called anharmonic, and are for each element's commonest isotope. Whether a mode shows in infrared absorption or Raman scattering isn't calculated. A light atom's force constants and own wavenumbers are with every other atom held, along its three principal axes, and aren't lines of a spectrum. Its quartiles are those of the wavenumbers among which its kinetic energy along that axis is shared once all atoms move. Inside the host's bands these are rough, since they rest mostly on the perfect crystal's force constants, and are no sharp lines. A small v is a vacancy.", "structure_in_r²SCAN": {"shape": "One Si lies on a 6-fold site of Al, with 6 O at 1.77 to 1.85 Å. A 12-fold site of La is empty, 3.24 Å from the Si.", "point_group": "C1", "atoms_Å": {"Si#1": "0.000 0.000 0.000", "O#2": "-1.232 0.717 -1.051", "O#3": "0.089 1.388 1.125", "O#4": "1.395 0.556 -0.994", "O#5": "1.189 -0.895 1.085", "O#6": "-0.086 -1.529 -1.029", "O#7": "-1.374 -0.690 1.037"}, "largest_force_left_eV/Å": 0.008}, "electrons_in_r²SCAN": {"net_spin_μB": 0, "least_gap_within_one_spin_at_the_k_point_eV": 4.76, "energies_of_other_net_spins_above_it_unrelaxed_eV": {"2 μB": 4.8}}, "top_of_the_host's_phonon_bands_in_r²SCAN": "767 cm⁻¹, from the force constants of a perfect cell of 160 sites. Those lack the long-range field of the longest longitudinal optical waves, which may lie higher, or in a gap. Without that field a gap among the optical bands can also close, and a mode in it then isn't listed.", "local_modes": "In r²SCAN none was found about Si#1, whose motion is shared among the host's own modes, or only weakly localised.", "light_atoms_in_r²SCAN": [{"atom": "Si#1", "neighbours_Å": {"O#2": 1.771, "O#3": 1.789, "O#4": 1.801, "O#5": 1.842, "O#6": 1.845, "O#7": 1.855}, "principal_axes": [{"axis": "0.70 0.06 0.71", "force_constant_eV/Å²": 26.0, "own_wavenumber_cm⁻¹": 502, "quartiles_cm⁻¹": [370, 500, 590]}, {"axis": "-0.66 0.45 0.61", "force_constant_eV/Å²": 24.0, "own_wavenumber_cm⁻¹": 483, "quartiles_cm⁻¹": [360, 480, 560]}, {"axis": "-0.29 -0.89 0.35", "force_constant_eV/Å²": 21.0, "own_wavenumber_cm⁻¹": 452, "quartiles_cm⁻¹": [320, 430, 540]}]}], "own_wavenumber_of_Si#1_along_its_stiffest_axis": {"by_method_cm⁻¹": {"r²SCAN": 502, "HSE06": 508, "PBEsol": 480, "RPBE": 481}, "methods'_range_as_%_of_their_mean": 5.6}, "bonds_by_method_Å": {"mean from Si#1 to O#2, O#3 and O#4": {"r²SCAN": 1.787, "HSE06": 1.787, "PBEsol": 1.794, "RPBE": 1.791}}, "host_crystal": {"primitive_cell_Å": ["-2.6844 1.5498 4.3704", "-2.6844 -1.5498 -4.3704", "0.0000 -3.0997 4.3704"], "supercell_matrices": {"80 sites": [[0, 0, 2], [2, 0, 0], [0, 2, 0]]}}, "run_times": ["r²SCAN relaxation, force constants and local modes, in VASP, in the small cell (79 atoms): 1,949 s on 16 vCPUs (AMD EPYC).", "HSE06 relaxation and displacements, in VASP, in the small cell (79 atoms): 2,404 s on 32 vCPUs (AMD EPYC).", "PBEsol relaxation and displacements, in VASP, in the small cell (79 atoms): 3,120 s on 16 vCPUs (AMD EPYC).", "RPBE relaxation and displacements, in VASP, in the small cell (79 atoms): 2,107 s on 16 vCPUs (AMD EPYC).", "r²SCAN single point at another spin, in VASP, in the small cell (79 atoms): 262 s on 16 vCPUs (AMD EPYC)."]}